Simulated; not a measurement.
{"material": "P4/nmm BiOCl(001) on P6₃/mmc CuScO₂(11-20)", "family": "junctions of semiconductors and insulators", "design": {"substrate": "CuScO2", "film": "BiOCl", "fit": 1}, "method": "One abrupt interface between two stoichiometric slabs in vacuum, at 0 K, with the film strained to the substrate. Indices are on the axes of each space group's standard setting. Each crystal was relaxed beforehand in r²SCAN+rVV10 in VASP. The learned potential PET-MAD ranked its faces and endings, and with D3 chose the arrangement, and but for magnetic metals and some other magnets set the film's thinning and inner displacements and each slab's far face, which DFT holds as they are. r²SCAN+rVV10 in our DFT code (PAW, 480 eV, dipole correction) relaxed up to 6 Å on each side of the interface, and the same atoms of each slab alone, for up to three pairs of endings. The values are those of the pair with the highest work of separation less the cost of its two cuts, which is the potential's less what the bare slabs gain in DFT. Band edges are those of the unstrained bulk crystals in HSE06, plus any spin–orbit shift, lined up by the atoms' potentials in each slab's middle, and followed to the interface along any field there. The spin–orbit shifts of BiOCl are HSE06's own, on that build. They're how far the whole zone's edges move, against the mean potential, when the coupling is turned on. The spin–orbit shifts of CuScO₂ are from r²SCAN in VASP.", "check_against_measurements": {"summary": "The valence offsets were compared with published measurements on 103 pairs, whatever face was measured, and the conduction offsets on 40, many of them derived from measured gaps. They were 0.91 and 0.93 eV off (root mean square). Half of the valence offsets were within 0.38 eV, but 19 missed by over 1 eV, and the worst by 3.9 eV. Sorted afterwards, those with a face that is said to be made neutral by a partly filled plane, or with a warning of a field, did no better than predicting no change, and those with a gap of over 6 eV were about 1.2 eV off. The work and the dipole are unchecked. About a fifth of the library was added after this comparison: most of its magnets, ordered alloys and semimetals, every crystal of over 24 atoms, and those with Pr, Nd or a noble gas.", "properties": {"valence offset": {"bar": "missed, with a mean error in a change of 0.92 eV, against a bar of 0.35 and 1.76 for predicting no change", "least_change_taken_as_resolved": "0.95 eV"}, "conduction offset": {"bar": "missed, with a mean error in a change of 0.70 eV, against a bar of 0.35 and 1.42 for predicting no change", "least_change_taken_as_resolved": "0.95 eV"}}}, "warnings": ["Nothing tests how far the two crystals would react in time, or whether this interface could be grown. Other faces, endings or oxygen contents can give very different values."], "caution": "Some of these results are doubtful; see the notes after them.", "substrate": {"formula": "CuScO2", "space_group": "P6_3/mmc", "lattice_lengths_A": [3.212, 3.212, 11.378], "face": "(11-20)", "cells_in_the_ending": 1, "outer_planes_before_relaxing": "Cu₂Sc₂O₄, Cu₂Sc₂O₄ at 1.6 Å", "on_the_relaxed_bare_face": "each element's outermost atom lies at a depth of 0.0 Å for O, 0.1 Å for Sc and 0.1 Å for Cu", "hse06_gap_eV": 3.65, "r2scan_rvv10_gap_without_spin_orbit_coupling_eV": 2.55, "spin_orbit_coupling_included": true, "bare_ionisation_energy_eV": 4.91, "bare_electron_affinity_eV": 1.25}, "film": {"formula": "BiOCl", "space_group": "P4/nmm", "lattice_lengths_A": [3.893, 3.893, 7.352], "face": "(001)", "cells_in_the_ending": 1, "outer_planes_before_relaxing": "Cl, Bi at 1.3 Å, O₂ at 2.6 Å", "on_the_relaxed_bare_face": "each element's outermost atom lies at a depth of 0.0 Å for Cl, 1.3 Å for Bi and 2.6 Å for O", "note": "The lattice lengths are the unstrained crystal's, and the bare levels the strained film's.", "hse06_gap_eV": 3.24, "r2scan_rvv10_gap_without_spin_orbit_coupling_eV": 3.0, "spin_orbit_coupling_included": true, "bare_ionisation_energy_eV": 8.24, "bare_electron_affinity_eV": 4.99}, "fit": "4 cells of BiOCl(001) on 1 of CuScO₂(11-20), with [110] along [1-100], in 63.3 Å² and 168 atoms; the film is strained by +3.3% and +1.1% in the plane and −2.8% along its normal", "values": {"valence_offset_eV": -2.89, "conduction_offset_eV": -3.29, "work_of_separation_J_per_m2": 0.49, "shortest_distance_across_A": 2.66, "interface_dipole_eV": 0.44, "alignment": "staggered (type II), with the lower conduction edge in BiOCl and the higher valence edge in CuScO₂"}, "standard_errors": {}, "definitions": {"valence_offset_eV": "The film's valence edge less the substrate's.", "conduction_offset_eV": "The film's conduction edge less the substrate's.", "work_of_separation_J_per_m2": "The energy to part the interface into two relaxed slabs, with the film still strained.", "shortest_distance_across_A": "The shortest distance between an atom of the substrate and one of the film.", "interface_dipole_eV": "How far joining raises the film's levels against the substrate's, from where a common vacuum level puts them."}, "search": ["the learned potential PET-MAD, with D3's dispersion, relaxed 32 placings, and has a work of separation of 0.68 J/m² for this one", "CuScO₂ ends, before relaxing and in one cell of its face, in Cu₂Sc₂O₄, Cu₂Sc₂O₄ at 1.6 Å", "BiOCl ends, before relaxing and in one cell of its face, in Cl, Bi at 1.3 Å, O₂ at 2.6 Å"], "other_endings": [], "bonding": "shortest distance across 2.66 Å (Cl–Sc, the film's atom first); contacts within 1.17 times their covalent radii and 0.7 Å of both atoms' shortest: Cl–Sc 3.2 per nm² at 2.66 Å", "structure": {"cell_A": [[5.564, 0.0, 0.0], [0.0, 11.378, 0.0], [0.0, 0.0, 53.76]], "symbols": "Cu Cu Sc Sc O O O O Cu Cu Sc Sc O O O O Cu Cu Sc Sc O O O O Cu Cu Sc Sc O O O O Cu Cu Sc Sc O O O O Cu Cu Sc Sc O O O O Cu Cu Sc Sc O O O O Cu Cu Sc Sc O O O O Cu Cu Sc Sc O O O O Cu Cu Sc Sc O O O O Cu Cu Sc Sc O O O O Cu Cu Sc Sc O O O O Cl Bi O O Bi Cl Cl Bi O O Bi Cl Cl Bi O O Bi Cl Cl Bi O O Bi Cl Cl Bi O O Bi Cl Cl Bi O O Bi Cl Cl Bi O O Bi Cl Cl Bi O O Bi Cl Cl Bi O O Bi Cl Cl Bi O O Bi Cl Cl Bi O O Bi Cl Cl Bi O O Bi Cl", "substrate_atoms": 96, "positions_from_the_learned_potential_A": [[1.07, 2.84, 7.3], [4.5, 8.53, 7.31], [2.78, 11.37, 7.28], [2.78, 5.68, 7.28], [1.07, 1.03, 7.16], [4.49, 10.33, 7.17], [4.49, 6.72, 7.17], [1.07, 4.65, 7.17], [3.66, 2.84, 8.77], [1.9, 8.53, 8.77], [5.56, 11.38, 8.59], [5.56, 5.69, 8.6], [3.71, 1.03, 8.71], [1.85, 10.35, 8.72], [1.85, 6.72, 8.71], [3.71, 4.66, 8.72], [0.94, 2.84, 10.28], [4.63, 8.53, 10.28], [2.78, 0.0, 10.35], [2.78, 5.69, 10.35], [0.93, 1.01, 10.3], [4.64, 10.36, 10.3], [4.63, 6.7, 10.3], [0.93, 4.67, 10.3], [3.71, 2.84, 11.9], [1.85, 8.53, 11.9], [5.56, 0.0, 11.9], [5.56, 5.69, 11.9], [3.71, 1.02, 11.9], [1.85, 10.36, 11.9], [1.85, 6.71, 11.9], [3.71, 4.67, 11.9], [0.93, 2.84, 13.5], [4.64, 8.53, 13.5], [2.78, 0.0, 13.5], [2.78, 5.69, 13.5], [0.93, 1.02, 13.5], [4.64, 10.36, 13.5], [4.64, 6.71, 13.5], [0.93, 4.67, 13.5], [3.71, 2.84, 15.11], [1.85, 8.53, 15.11], [5.56, 0.0, 15.11], [5.56, 5.69, 15.11], [3.71, 1.02, 15.11], [1.85, 10.36, 15.11], [1.85, 6.71, 15.11], [3.71, 4.67, 15.11], [0.93, 2.84, 16.71], [4.64, 8.53, 16.71], [2.78, 0.0, 16.71], [2.78, 5.69, 16.71], [0.93, 1.02, 16.71], [4.64, 10.36, 16.71], [4.64, 6.71, 16.71], [0.93, 4.67, 16.71], [3.71, 2.84, 18.32], [1.85, 8.53, 18.32], [5.56, 0.0, 18.32], [5.56, 5.69, 18.32], [3.71, 1.02, 18.32], [1.85, 10.36, 18.32], [1.85, 6.71, 18.32], [3.71, 4.67, 18.32], [0.92, 2.85, 19.92], [4.65, 8.53, 19.92], [2.78, 0.0, 19.95], [2.79, 5.69, 19.95], [0.92, 1.03, 19.9], [4.64, 10.35, 19.9], [4.64, 6.72, 19.91], [0.93, 4.66, 19.9], [3.74, 2.84, 21.53], [1.83, 8.53, 21.53], [5.55, 0.0, 21.49], [0.01, 5.69, 21.49], [3.71, 1.02, 21.5], [1.84, 10.36, 21.5], [1.85, 6.71, 21.5], [3.73, 4.67, 21.5], [0.87, 2.85, 23.05], [4.7, 8.54, 23.05], [2.77, 11.37, 23.23], [2.79, 5.69, 23.23], [0.91, 1.04, 23.1], [4.63, 10.35, 23.1], [4.66, 6.73, 23.1], [0.93, 4.66, 23.1], [3.84, 2.84, 24.51], [1.72, 8.53, 24.52], [5.55, 0.02, 24.59], [0.01, 5.7, 24.59], [3.82, 1.05, 24.58], [1.68, 10.33, 24.58], [1.74, 6.73, 24.59], [3.87, 4.64, 24.57], [5.5, 8.67, 46.6], [5.5, 5.84, 45.26], [4.1, 7.26, 44.04], [1.32, 7.26, 44.04], [5.49, 8.68, 42.82], [5.5, 5.83, 41.52], [5.5, 8.67, 39.41], [5.5, 5.83, 38.12], [4.11, 7.25, 36.89], [1.32, 7.25, 36.89], [5.5, 8.67, 35.67], [5.5, 5.83, 34.37], [5.5, 8.67, 32.26], [5.49, 5.83, 31.06], [4.12, 7.24, 29.79], [1.33, 7.23, 29.8], [5.49, 8.68, 28.63], [5.49, 5.83, 27.2], [5.5, 2.99, 46.6], [5.5, 0.15, 45.26], [4.1, 1.57, 44.04], [1.32, 1.57, 44.04], [5.49, 2.99, 42.82], [5.5, 0.14, 41.52], [5.5, 2.98, 39.41], [5.5, 0.14, 38.12], [4.11, 1.56, 36.89], [1.32, 1.56, 36.89], [5.5, 2.98, 35.67], [5.5, 0.14, 34.37], [5.5, 2.98, 32.26], [5.5, 0.14, 31.06], [4.1, 1.55, 29.79], [1.31, 1.55, 29.79], [5.51, 2.99, 28.62], [5.53, 0.12, 27.2], [2.71, 0.14, 46.6], [2.71, 8.68, 45.26], [1.32, 10.1, 44.04], [4.1, 10.1, 44.04], [2.71, 0.15, 42.82], [2.72, 8.67, 41.52], [2.72, 0.14, 39.41], [2.72, 8.67, 38.12], [1.33, 10.09, 36.89], [4.11, 10.09, 36.89], [2.72, 0.14, 35.67], [2.72, 8.67, 34.37], [2.72, 0.14, 32.26], [2.71, 8.67, 31.03], [1.34, 10.11, 29.8], [4.13, 10.1, 29.8], [2.72, 0.14, 28.61], [2.84, 8.66, 27.26], [2.71, 5.83, 46.6], [2.71, 2.99, 45.26], [1.32, 4.41, 44.04], [4.1, 4.41, 44.04], [2.71, 5.84, 42.82], [2.72, 2.98, 41.52], [2.72, 5.83, 39.41], [2.72, 2.98, 38.12], [1.33, 4.4, 36.89], [4.11, 4.4, 36.89], [2.72, 5.83, 35.67], [2.72, 2.98, 34.37], [2.72, 5.83, 32.26], [2.72, 2.98, 31.03], [1.3, 4.41, 29.79], [4.1, 4.42, 29.79], [2.71, 5.83, 28.61], [2.58, 2.97, 27.24]], "relaxed_positions_A": [[1.07, 2.84, 7.3], [4.5, 8.53, 7.31], [2.78, 11.37, 7.28], [2.78, 5.68, 7.28], [1.07, 1.03, 7.16], [4.49, 10.33, 7.17], [4.49, 6.72, 7.17], [1.07, 4.65, 7.17], [3.66, 2.84, 8.77], [1.9, 8.53, 8.77], [5.56, 11.38, 8.59], [5.56, 5.69, 8.6], [3.71, 1.03, 8.71], [1.85, 10.35, 8.72], [1.85, 6.72, 8.71], [3.71, 4.66, 8.72], [0.94, 2.84, 10.28], [4.63, 8.53, 10.28], [2.78, 0.0, 10.35], [2.78, 5.69, 10.35], [0.93, 1.01, 10.3], [4.64, 10.36, 10.3], [4.63, 6.7, 10.3], [0.93, 4.67, 10.3], [3.71, 2.84, 11.9], [1.85, 8.53, 11.9], [5.56, 0.0, 11.9], [5.56, 5.69, 11.9], [3.71, 1.02, 11.9], [1.85, 10.36, 11.9], [1.85, 6.71, 11.9], [3.71, 4.67, 11.9], [0.93, 2.84, 13.5], [4.64, 8.53, 13.5], [2.78, 0.0, 13.5], [2.78, 5.69, 13.5], [0.93, 1.02, 13.5], [4.64, 10.36, 13.5], [4.64, 6.71, 13.5], [0.93, 4.67, 13.5], [3.71, 2.84, 15.11], [1.85, 8.53, 15.11], [5.56, 0.0, 15.11], [5.56, 5.69, 15.11], [3.71, 1.02, 15.11], [1.85, 10.36, 15.11], [1.85, 6.71, 15.11], [3.71, 4.67, 15.11], [0.93, 2.84, 16.71], [4.64, 8.53, 16.71], [2.78, 0.0, 16.71], [2.78, 5.69, 16.71], [0.93, 1.02, 16.71], [4.64, 10.36, 16.71], [4.64, 6.71, 16.71], [0.93, 4.67, 16.71], [3.71, 2.84, 18.32], [1.85, 8.53, 18.32], [5.56, 0.0, 18.32], [5.56, 5.69, 18.32], [3.71, 1.02, 18.32], [1.85, 10.36, 18.32], [1.85, 6.71, 18.32], [3.71, 4.67, 18.32], [0.91, 2.85, 19.92], [4.65, 8.54, 19.92], [2.78, 0.0, 19.95], [2.78, 5.69, 19.95], [0.92, 1.03, 19.91], [4.63, 10.35, 19.91], [4.64, 6.72, 19.91], [0.93, 4.67, 19.91], [3.74, 2.85, 21.55], [1.82, 8.54, 21.55], [5.56, 0.0, 21.48], [0.01, 5.69, 21.48], [3.71, 1.02, 21.52], [1.84, 10.36, 21.52], [1.85, 6.71, 21.52], [3.72, 4.68, 21.52], [0.84, 2.86, 23.06], [4.72, 8.55, 23.06], [2.77, 11.38, 23.23], [2.79, 5.69, 23.23], [0.91, 1.05, 23.1], [4.63, 10.35, 23.12], [4.65, 6.74, 23.11], [0.93, 4.67, 23.11], [3.89, 2.85, 24.51], [1.67, 8.54, 24.51], [5.55, 0.03, 24.57], [0.01, 5.71, 24.57], [3.82, 1.05, 24.62], [1.69, 10.34, 24.61], [1.74, 6.74, 24.62], [3.87, 4.65, 24.61], [5.5, 8.66, 46.62], [5.5, 5.83, 45.28], [4.11, 7.24, 44.06], [1.33, 7.24, 44.06], [5.5, 8.67, 42.85], [5.5, 5.82, 41.54], [5.51, 8.66, 39.44], [5.51, 5.82, 38.14], [4.11, 7.24, 36.92], [1.33, 7.24, 36.92], [5.5, 8.66, 35.69], [5.5, 5.82, 34.39], [5.51, 8.66, 32.29], [5.5, 5.81, 31.02], [4.14, 7.23, 29.78], [1.34, 7.22, 29.79], [5.49, 8.66, 28.59], [5.5, 5.82, 27.23], [5.5, 2.97, 46.62], [5.5, 0.14, 45.28], [4.11, 1.56, 44.06], [1.33, 1.55, 44.06], [5.5, 2.98, 42.85], [5.5, 0.13, 41.54], [5.51, 2.97, 39.44], [5.51, 0.13, 38.14], [4.11, 1.55, 36.92], [1.33, 1.55, 36.92], [5.5, 2.97, 35.69], [5.5, 0.13, 34.39], [5.51, 2.97, 32.29], [5.51, 0.13, 31.02], [4.1, 1.53, 29.78], [1.31, 1.54, 29.77], [5.52, 2.97, 28.58], [5.53, 0.11, 27.23], [2.72, 0.13, 46.62], [2.72, 8.67, 45.28], [1.33, 10.09, 44.06], [4.11, 10.09, 44.06], [2.72, 0.14, 42.85], [2.72, 8.66, 41.54], [2.72, 0.12, 39.44], [2.73, 8.66, 38.14], [1.33, 10.08, 36.92], [4.11, 10.08, 36.92], [2.72, 0.13, 35.69], [2.72, 8.66, 34.39], [2.72, 0.12, 32.29], [2.72, 8.66, 31.0], [1.35, 10.1, 29.79], [4.14, 10.09, 29.78], [2.72, 0.13, 28.57], [2.86, 8.65, 27.27], [2.72, 5.82, 46.62], [2.72, 2.98, 45.28], [1.33, 4.4, 44.06], [4.11, 4.4, 44.06], [2.72, 5.83, 42.85], [2.72, 2.97, 41.54], [2.72, 5.81, 39.44], [2.73, 2.97, 38.14], [1.33, 4.39, 36.92], [4.11, 4.39, 36.92], [2.72, 5.82, 35.69], [2.72, 2.97, 34.39], [2.72, 5.81, 32.29], [2.73, 2.97, 30.99], [1.31, 4.4, 29.77], [4.1, 4.41, 29.78], [2.72, 5.82, 28.57], [2.58, 2.96, 27.25]], "largest_force_eV_per_A": 0.012}, "notes_on_the_results": {"warnings": ["The slab of CuScO₂ carries a field, by which its levels are put 0.13 eV higher at the interface than in its middle. The values are less sure for that.", "The comparison with measurements had no search of the whole zone, and took every spin–orbit shift from r²SCAN, so it doesn't test how the edges of BiOCl are found here."]}, "run_times": ["structure search with the learned potential PET-MAD and D3 (168 atoms): 368 s on 16 vCPUs (AMD EPYC).", "r²SCAN+rVV10 potentials and edges of a bulk crystal in our DFT code, 2 runs (6 to 8 atoms): 4 s each on 16 vCPUs (AMD EPYC).", "HSE06 band edges of a bulk crystal in our DFT code, 2 runs (6 to 8 atoms): 6 s each on 16 vCPUs (AMD EPYC).", "r²SCAN+rVV10 relaxation of a slab in our DFT code, 3 runs (72 to 168 atoms): 108 to 825 s each on 16 vCPUs (Intel Xeon).", "r²SCAN+rVV10 single point of a slab in our DFT code, 3 runs (72 to 168 atoms): 79 to 760 s each on 16 vCPUs (Intel Xeon).", "HSE06 band edges of CuScO₂, at listed points and over the zone, in our DFT code (8 atoms): 10 s on 16 vCPUs (AMD EPYC).", "HSE06 band edges of BiOCl, at listed points and over the zone, in our DFT code (6 atoms): 12 s on 16 vCPUs (AMD EPYC).", "HSE06 band edges of BiOCl over the zone, without and with spin–orbit coupling, each started from r²SCAN, in our DFT code (6 atoms): 32 s on 16 vCPUs (Intel Xeon)."]}